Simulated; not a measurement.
{"capacitor": "A film of wurtzite Al₀.₆₇Sc₀.₃₃N (0001), 8 cation planes thick, at the polar bulk's lattice, between Mo(110) electrodes, polarised upwards, with one N vacancy in the outermost layer at the top face", "model": "It's a periodic stack at 0 K, which starts as one domain with abrupt, coherent interfaces, though the search may move their outermost anions. One slab of the electrode joins the film's top to the next image's bottom, which shorts the capacitor. The cell's area is 82.9 Å², each plane has 9 of the film's cations, and the electrodes are strained onto it. The alloy is one ordered arrangement, with the same composition in every layer, and its rarer cations in zigzag chains of neighbours across the film, so its gap can differ from a random alloy's. Unless a change is named, the film starts stoichiometric, in whole bilayers. Polarisation is counted from the flat, layered form's, so it points to the metal-polar face.", "method": "Plane-wave PAW DFT in VASP 6.6.1 at 520 eV, with 3 irreducible k-points, Gaussian smearing of 0.15 eV and no spin. For each face the learned potential PET-MAD proposed structures, from a basin-hopping search of the registry and the outermost atoms' places, at one orientation of the electrode. Where it found several low ones, they were ranked by three DFT steps each, in a film of 6 cation planes whose middle was held as in the bulk. The whole stack's atoms and its third cell vector were then relaxed in r²SCAN+rVV10, with PET-MAD proposing the steps. Every other method is a single point on that structure. In that relaxed stack PET-MAD tried 9 anions to take. After three DFT steps its best starts had 0.00 eV, 0.21 eV and 0.00 eV (from the unrelaxed site) over the one that was relaxed in r²SCAN+rVV10, as a neutral cell. The defect repeats every 83 Å² (1.2×10¹⁴ cm⁻²), with its nearest image 5.6 Å away. A defect can trade electrons with the electrodes, and a charged one is then a sheet of charge, which can cost more than a dilute one would. The N goes to N₂ at 0 K, with no zero-point energy or correction of the molecule's binding. Where atoms took each other's sites, the defect is given where it ended. The emptied site is carried with the cation planes beside it. The bands' shifts are those of the electrostatic potential at the cations. A barrier is the distance from the Fermi level to the film's band edge, extrapolated to its outermost cations along the straight line of the electrostatic potential at its middle's atoms, whose slope is the field. In a polar (001) fluorite that line is fitted with a tail from each face, which falls to 31% a plane, so its field is the one that the middle would have without the faces' distortions. r²SCAN+rVV10's edges are those of a crystal that repeats the film's middle, on a Γ-centred mesh and without spin–orbit coupling. A layer's offset is null where it lacks a fifth or more of the bulk's anions.", "known_errors": "These energies have no measured values to be checked against. Faces of nearly the same energy can have very different barriers, and the search can miss a lower one. Between HfO₂, Hf₀.₅Zr₀.₅O₂ and ZrO₂ on one electrode, beyond the usual shift between those films, 30% of the barriers differed by over 0.25 eV (14% of their mean), and the worst by 2.5 eV, which can reverse the change on switching. So such a difference may come from the face that was found, and not from the film or electrode.", "numerical_checks": "The relaxation took 4 DFT points, and left a largest force of 0.025 eV/Å. A single point with spin ended with no moment over 0.05 µB.", "the_film's_bulk": {"lattice": "stress-free", "atoms_in_its_cell": 12, "that_cell's_r²SCAN+rVV10_edges_A": [5.636, 5.657, 4.96], "angles_deg": [90.0, 90.0, 119.9], "gaps_eV": {"r²SCAN+rVV10": 3.28, "PBEsol": 2.8, "LDA": 2.75, "RPBE": 2.94, "TASK": 3.93, "HSE06": 4.2}, "the_polar_phase's_r²SCAN+rVV10_polarisation_across_the_film_uC_per_cm2": 106.3, "its_PBEsol_optical_permittivity": 5.7}, "the_electrodes": {"crystal": "bcc Mo", "face": "Mo(110)", "r²SCAN+rVV10_bulk_a_b_c_A": [3.14, 3.14, 3.14], "principal_strains_to_fit_the_film_percent": [3.6, -4.3], "atomic_planes": 5, "atoms_in_its_first_plane": {"Mo": 12}}, "energy_to_make_it_eV": {"r²SCAN+rVV10": 3.36, "PBEsol": 2.92, "LDA": 3.34, "RPBE": 2.39, "the_methods_agree_in_sign": "yes", "PBEsol_on_a_finer_k-mesh": 2.93}, "without_the_defect": {"outcome": "It stays polar, with 103% of the bulk's polarisation across its middle.", "r²SCAN+rVV10_barriers_at_the_bottom_and_top_eV": {"for_electrons": [1.06, 1.43], "for_holes": [2.29, 1.92]}, "r²SCAN+rVV10_upward_field_MV_per_cm": 2.1}, "r²SCAN+rVV10_surroundings": {"the_emptied_site": {"height_above_the_bottom_cation_plane_A": 16.9, "its_nearest_atoms_before_A": "Al 1.89; Al 1.89; Sc 2.09; Sc 2.14", "and_after_A": "Al 2.03; Al 2.11; Sc 2.32; Sc 2.37"}, "electrons_that_the_electrode's_own_atoms_gain_at_the_bottom_and_top_by_Bader": [0.07, 0.12], "cation_planes_from_the_bottom": {"height_A": [0.0, 2.47, 4.96, 7.44, 9.93, 12.42, 14.9, 17.5], "cations'_offset_above_their_layer's_anions_A": [0.53, 0.5, 0.51, 0.51, 0.51, 0.51, 0.5, 0.61], "that_offset_in_the_bulk_A": [0.5, 0.5, 0.5, 0.5, 0.5, 0.5, 0.5, 0.5], "states_at_the_Fermi_level_per_eV_and_cation": [0.043, 0.0049, 0.00065, 0.00013, 0.00047, 0.0019, 0.017, 0.077], "cations'_mean_Bader_charge_e": [2.18, 2.23, 2.23, 2.23, 2.23, 2.22, 2.22, 1.84], "that_offset_without_the_defect_A": [0.54, 0.51, 0.52, 0.52, 0.52, 0.52, 0.52, 0.55], "the_defect's_shift_of_the_bands_against_the_Fermi_level_eV": [-0.01, -0.04, -0.08, -0.13, -0.19, -0.21, -0.22, -0.18]}}, "r²SCAN+rVV10_structure": {"formula": "Sc24N71Al48Mo60", "cell_A": [[5.636, 0.0, 0.0], [-2.818, 14.715, 0.0], [-1.984, -0.326, 31.432]], "only_these_atoms_are_printed": "those within 4.5 Å of the defect", "the_emptied_site_x_y_z_A": [2.54, 4.89, 16.9], "atoms_x_y_z_A": "N 1.74 3.08 14.32; N -1.12 7.99 14.32; N 1.70 6.67 14.33; N -0.85 4.86 14.46; Sc 2.70 4.88 14.58; Al -0.04 3.19 14.93; Al -0.08 6.55 14.94; Al 2.75 8.10 14.95; Al 2.80 1.67 14.99; N 0.08 3.08 16.79; N -0.06 6.66 16.82; N 2.80 7.96 16.84; N 2.91 1.83 16.87; Sc -0.81 4.83 17.50; Al -1.06 8.15 17.50; Al 4.69 1.67 17.54; Al 1.64 6.67 17.59; Al 1.77 3.15 17.62; Mo 1.65 4.89 19.80; Mo 2.58 7.41 20.01; Mo 0.56 2.48 20.04; Mo 3.41 2.41 20.05; Mo 4.39 4.88 20.16"}, "run_times": ["r²SCAN+rVV10 relaxation of the film's bulk crystal in VASP (12 atoms): 1,844 s on 32 vCPUs (AMD EPYC).", "r²SCAN+rVV10, PBEsol, LDA, RPBE, TASK band edges of the film's bulk crystal in VASP (12 atoms): 82 s on 32 vCPUs (Intel Xeon).", "HSE06 band edges of the film's bulk crystal in VASP (12 atoms): 927 s on 32 vCPUs (AMD EPYC).", "r²SCAN+rVV10 Berry phases and PBEsol optical permittivity of the film's bulk crystal in VASP (12 atoms): 672 s on 32 vCPUs (AMD EPYC).", "r²SCAN+rVV10 relaxation of an electrode's bulk crystal in VASP (2 atoms): 164 s on 16 vCPUs (AMD EPYC).", "r²SCAN+rVV10 relaxation and single points of a molecule in VASP (2 atoms): 178 s on 16 vCPUs (AMD EPYC).", "search for an interface's structure with the learned potential PET-MAD, 2 runs (132 atoms): 606 to 781 s each on 32 vCPUs (AMD EPYC).", "first relaxation of a capacitor with the learned potential PET-MAD, 8 runs (168 to 204 atoms): 15 to 27 s each on 8 vCPUs (AMD EPYC).", "r²SCAN+rVV10 relaxation of a capacitor in VASP, with steps from PET-MAD, 12 runs (168 to 204 atoms): 2,495 to 7,944 s each on 32 vCPUs (AMD EPYC, Intel Xeon).", "search for a defect's site with the learned potential PET-MAD (204 atoms): 76 s on 32 vCPUs (AMD EPYC).", "r²SCAN+rVV10 single point of a capacitor in VASP, with Bader charges by critic2, 2 runs (203 to 204 atoms): 1,654 to 1,691 s each on 32 vCPUs (AMD EPYC, Intel Xeon).", "PBEsol, LDA, RPBE single points of a capacitor in VASP, 2 runs (203 to 204 atoms): 1,764 to 2,003 s each on 32 vCPUs (AMD EPYC, Intel Xeon).", "PBEsol single point of a capacitor in VASP, 2 runs (203 to 204 atoms): 1,064 to 1,101 s each on 32 vCPUs (Intel Xeon).", "r²SCAN+rVV10 single point of a capacitor with spin in VASP, 2 runs (203 to 204 atoms): 2,960 to 3,701 s each on 32 vCPUs (AMD EPYC, Intel Xeon).", "TASK single point of a capacitor in VASP (204 atoms): 3,376 s on 32 vCPUs (AMD EPYC).", "r²SCAN+rVV10 band edges and Berry phase of a crystal that repeats the film's middle in VASP (12 atoms): 150 s on 32 vCPUs (AMD EPYC)."]}